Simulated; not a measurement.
{"material": "F-43m InAs(110) on F-43m ZnS(110)", "family": "junctions of semiconductors and insulators", "design": {"substrate": "ZnS", "film": "InAs", "fit": 1}, "method": "One abrupt interface between two stoichiometric slabs in vacuum, at 0 K, with the film strained to the substrate. Each crystal was relaxed beforehand in r²SCAN+rVV10 in VASP. The learned potential PET-MAD ranked its faces and endings, and with D3 chose the arrangement, and but for a ferromagnet set the film's thinning and inner displacements and each slab's far face, which DFT holds as they are. r²SCAN+rVV10 in our DFT code (PAW, 480 eV, dipole correction) relaxed up to 6 Å on each side of the interface, and the same atoms of each slab alone, for up to three pairs of endings. The values are those of the pair with the highest work of separation less what its two cuts cost in the potential. Band edges are those of the unstrained bulk crystals in HSE06, plus any spin–orbit shift from r²SCAN in VASP, lined up by the atoms' potentials in each slab's middle, and followed to the interface along any field there.", "check_against_measurements": {"summary": "The valence offsets were compared with published measurements on 103 pairs, whatever face was measured, and the conduction offsets on 40, many of them derived from measured gaps. They were 0.91 and 0.93 eV off (root mean square). Half of the valence offsets were within 0.38 eV, but 19 missed by over 1 eV, and the worst by 3.9 eV. Sorted afterwards, those with a face that is said to be made neutral by a partly filled plane, or with a warning of a field, did no better than predicting no change, and those with a gap of over 6 eV were about 1.2 eV off. The work and the dipole are unchecked. About a fifth of the library was added after this comparison: most of its magnets, ordered alloys and semimetals, every crystal of over 24 atoms, and those with Pr, Nd or a noble gas.", "properties": {"valence offset": {"bar": "missed, with a mean error in a change of 0.92 eV, against a bar of 0.35 and 1.76 for predicting no change", "least_change_taken_as_resolved": "0.95 eV"}, "conduction offset": {"bar": "missed, with a mean error in a change of 0.70 eV, against a bar of 0.35 and 1.42 for predicting no change", "least_change_taken_as_resolved": "0.95 eV"}}}, "known_limit": "Our DFT code often warns that a k-mesh, which is shifted off Γ, lacks the crystal's symmetry. For 107 bulk crystals with that warning, the HSE06 gaps were within 0.1 eV of VASP's. Its effect on the slabs is untested.", "warnings": ["Nothing tests whether the two crystals would react, or whether this interface could be grown. Other faces, endings or oxygen contents can give very different values."], "caution": "Some of these results are doubtful; see the notes after them.", "substrate": {"formula": "ZnS", "space_group": "F-43m", "lattice_lengths_A": [5.37, 5.37, 5.37], "face": "(110)", "cells_in_the_ending": 1, "outer_planes_before_relaxing": "ZnS, ZnS at 1.9 Å", "hse06_gap_eV": 3.4, "spin_orbit_coupling_included": true, "bare_ionisation_energy_eV": 6.79, "bare_electron_affinity_eV": 3.39}, "film": {"formula": "InAs", "space_group": "F-43m", "lattice_lengths_A": [6.088, 6.088, 6.088], "face": "(110)", "cells_in_the_ending": 1, "outer_planes_before_relaxing": "InAs, InAs at 2.2 Å", "hse06_gap_eV": 0.29, "spin_orbit_coupling_included": true, "bare_ionisation_energy_eV": 5.17, "bare_electron_affinity_eV": 4.88}, "fit": "3 cells of InAs(110) on 4 of ZnS(110), with [1-1-2] along [1-10], in 81.6 Å² and 146 atoms; the film is strained by +1.9% and +1.9% in the plane and −1.3% along its normal", "values": {"valence_offset_eV": 1.41, "conduction_offset_eV": -1.7, "work_of_separation_J_per_m2": 0.38, "shortest_distance_across_A": 2.33, "interface_dipole_eV": -0.21, "alignment": "straddling (type I), with the lower conduction edge in InAs and the higher valence edge in InAs"}, "standard_errors": {}, "definitions": {"valence_offset_eV": "The film's valence edge less the substrate's.", "conduction_offset_eV": "The film's conduction edge less the substrate's.", "work_of_separation_J_per_m2": "The energy to part the interface into two relaxed slabs, with the film still strained.", "shortest_distance_across_A": "The shortest distance between an atom of the substrate and one of the film.", "interface_dipole_eV": "How far joining raises the film's levels against the substrate's, from where a common vacuum level puts them."}, "search": ["the learned potential PET-MAD, with D3's dispersion, relaxed 32 placings, and has a work of separation of 0.39 J/m² for this one", "ZnS ends, before relaxing and in one cell of its face, in ZnS, ZnS at 1.9 Å", "InAs ends, before relaxing and in one cell of its face, in InAs, InAs at 2.2 Å"], "other_endings": [], "bonding": "shortest distance across 2.33 Å (As–S, the film's atom first); contacts within 1.17 times their covalent radii and 0.7 Å of both atoms' shortest: As–S 1.2 per nm² at 2.33 Å, As–Zn 2.5 per nm² at 2.44–2.45 Å, In–Zn 1.2 per nm² at 2.56 Å, In–S 2.5 per nm² at 2.61–2.79 Å", "structure": {"cell_A": [[7.595, 0.0, 0.0], [0.0, 10.741, 0.0], [0.0, 0.0, 56.0]], "symbols": "Zn S Zn S Zn S Zn S Zn S Zn S Zn S Zn S Zn S Zn S Zn S Zn S Zn S Zn S Zn S Zn S Zn S Zn S Zn S Zn S Zn S Zn S Zn S Zn S Zn S Zn S Zn S Zn S Zn S Zn S Zn S Zn S Zn S Zn S Zn S Zn S Zn S Zn S Zn S Zn S In As In As In As In As In As In As In As In As In As In As In As In As In As In As In As In As In As In As In As In As In As In As In As In As In As In As In As In As In As In As In As In As In As", "substrate_atoms": 80, "positions_from_the_learned_potential_A": [[1.9, 3.07, 8.16], [3.8, 4.12, 7.6], [0.0, 10.74, 9.54], [1.9, 1.34, 9.64], [1.9, 2.7, 11.54], [0.0, 4.05, 11.5], [3.8, 5.37, 13.42], [1.9, 1.34, 13.42], [1.9, 2.69, 15.31], [3.8, 4.03, 15.31], [0.0, 0.0, 17.21], [1.9, 1.34, 17.21], [1.9, 2.69, 19.11], [0.0, 4.03, 19.11], [7.56, 0.04, 21.0], [1.9, 1.35, 21.02], [1.97, 2.59, 23.0], [0.02, 3.89, 22.83], [0.18, 10.5, 25.04], [2.02, 1.25, 24.91], [1.9, 8.44, 8.16], [3.8, 9.49, 7.6], [0.0, 5.37, 9.54], [1.9, 6.71, 9.64], [1.9, 8.07, 11.54], [0.0, 9.42, 11.5], [3.8, 10.74, 13.42], [1.9, 6.71, 13.42], [1.9, 8.06, 15.31], [3.8, 9.4, 15.31], [0.0, 5.37, 17.21], [1.9, 6.71, 17.21], [1.9, 8.06, 19.11], [0.0, 9.4, 19.11], [0.0, 5.36, 20.97], [1.9, 6.68, 20.96], [1.84, 8.2, 22.71], [7.53, 9.49, 22.91], [7.52, 5.71, 24.1], [1.78, 6.89, 24.55], [5.69, 3.07, 8.16], [7.59, 4.12, 7.6], [3.8, 10.74, 9.54], [5.7, 1.34, 9.64], [5.7, 2.7, 11.54], [3.8, 4.05, 11.5], [0.0, 5.37, 13.42], [5.7, 1.34, 13.42], [5.7, 2.69, 15.31], [0.0, 4.03, 15.31], [3.8, 0.0, 17.21], [5.7, 1.34, 17.21], [5.7, 2.69, 19.11], [3.8, 4.03, 19.11], [3.81, 0.03, 20.97], [5.67, 1.4, 21.06], [5.64, 2.69, 23.03], [3.78, 4.05, 23.03], [3.87, 10.51, 24.81], [5.83, 1.27, 24.92], [5.69, 8.44, 8.16], [7.59, 9.49, 7.6], [3.8, 5.37, 9.54], [5.7, 6.71, 9.64], [5.7, 8.07, 11.54], [3.8, 9.42, 11.5], [0.0, 10.74, 13.42], [5.7, 6.71, 13.42], [5.7, 8.06, 15.31], [0.0, 9.4, 15.31], [3.8, 5.37, 17.21], [5.7, 6.71, 17.21], [5.7, 8.06, 19.11], [3.8, 9.4, 19.11], [3.81, 5.33, 21.05], [5.7, 6.7, 21.03], [5.69, 8.04, 22.97], [3.81, 9.39, 22.8], [3.66, 5.55, 24.87], [5.68, 6.7, 24.88], [5.53, 10.0, 47.68], [0.24, 8.94, 48.4], [1.37, 9.73, 46.14], [1.34, 1.66, 46.04], [5.19, 9.74, 43.91], [0.12, 8.84, 43.96], [1.38, 9.73, 41.81], [1.36, 1.66, 41.81], [5.18, 9.73, 39.69], [0.09, 8.82, 39.69], [1.38, 9.73, 37.56], [3.89, 8.82, 37.56], [5.18, 9.73, 35.44], [0.09, 8.82, 35.44], [1.38, 9.73, 33.31], [1.36, 1.66, 33.31], [5.16, 9.75, 31.18], [0.03, 8.79, 31.25], [1.29, 9.73, 29.17], [1.39, 1.62, 29.16], [4.8, 9.37, 26.95], [7.48, 9.13, 27.04], [0.47, 6.42, 47.68], [2.77, 5.36, 48.4], [3.91, 6.15, 46.14], [3.87, 8.82, 46.04], [0.13, 6.16, 43.91], [2.65, 5.26, 43.96], [3.92, 6.15, 41.81], [3.89, 8.82, 41.81], [0.12, 6.15, 39.69], [2.63, 5.24, 39.69], [3.92, 6.15, 37.56], [6.42, 5.24, 37.56], [0.12, 6.15, 35.44], [2.63, 5.24, 35.44], [3.92, 6.15, 33.31], [3.89, 8.82, 33.31], [0.13, 6.14, 31.2], [2.63, 5.21, 31.23], [3.98, 6.04, 29.14], [3.74, 8.68, 29.22], [0.51, 6.59, 27.08], [2.73, 5.04, 27.05], [3.0, 2.84, 47.68], [5.3, 1.78, 48.4], [6.44, 2.57, 46.14], [6.41, 5.24, 46.04], [2.66, 2.58, 43.91], [5.18, 1.68, 43.96], [6.45, 2.57, 41.81], [6.42, 5.24, 41.81], [2.65, 2.57, 39.69], [5.16, 1.66, 39.69], [6.45, 2.57, 37.56], [1.36, 1.66, 37.56], [2.65, 2.57, 35.44], [5.16, 1.66, 35.44], [6.45, 2.57, 33.31], [6.42, 5.24, 33.31], [2.71, 2.57, 31.24], [5.21, 1.69, 31.09], [6.59, 2.73, 29.02], [6.53, 5.37, 28.94], [2.75, 2.45, 27.12], [5.19, 1.43, 27.17]], "relaxed_positions_A": [[1.9, 3.07, 8.16], [3.8, 4.12, 7.6], [0.0, 10.74, 9.54], [1.9, 1.34, 9.64], [1.9, 2.7, 11.54], [0.0, 4.05, 11.5], [3.8, 5.37, 13.42], [1.9, 1.34, 13.42], [1.9, 2.69, 15.31], [3.8, 4.03, 15.31], [0.0, 0.0, 17.21], [1.9, 1.34, 17.21], [1.9, 2.69, 19.11], [0.0, 4.03, 19.11], [7.56, 0.05, 21.0], [1.89, 1.35, 21.02], [1.97, 2.59, 23.0], [0.02, 3.89, 22.83], [0.17, 10.53, 25.04], [2.03, 1.25, 24.92], [1.9, 8.44, 8.16], [3.8, 9.49, 7.6], [0.0, 5.37, 9.54], [1.9, 6.71, 9.64], [1.9, 8.07, 11.54], [0.0, 9.42, 11.5], [3.8, 10.74, 13.42], [1.9, 6.71, 13.42], [1.9, 8.06, 15.31], [3.8, 9.4, 15.31], [0.0, 5.37, 17.21], [1.9, 6.71, 17.21], [1.9, 8.06, 19.11], [0.0, 9.4, 19.11], [0.0, 5.35, 20.97], [1.9, 6.68, 20.96], [1.82, 8.2, 22.71], [7.52, 9.5, 22.92], [7.5, 5.7, 24.11], [1.77, 6.88, 24.55], [5.69, 3.07, 8.16], [7.59, 4.12, 7.6], [3.8, 10.74, 9.54], [5.7, 1.34, 9.64], [5.7, 2.7, 11.54], [3.8, 4.05, 11.5], [0.0, 5.37, 13.42], [5.7, 1.34, 13.42], [5.7, 2.69, 15.31], [0.0, 4.03, 15.31], [3.8, 0.0, 17.21], [5.7, 1.34, 17.21], [5.7, 2.69, 19.11], [3.8, 4.03, 19.11], [3.81, 0.04, 20.96], [5.67, 1.4, 21.06], [5.64, 2.7, 23.04], [3.78, 4.05, 23.03], [3.86, 10.47, 24.81], [5.82, 1.28, 24.94], [5.69, 8.44, 8.16], [7.59, 9.49, 7.6], [3.8, 5.37, 9.54], [5.7, 6.71, 9.64], [5.7, 8.07, 11.54], [3.8, 9.42, 11.5], [0.0, 10.74, 13.42], [5.7, 6.71, 13.42], [5.7, 8.06, 15.31], [0.0, 9.4, 15.31], [3.8, 5.37, 17.21], [5.7, 6.71, 17.21], [5.7, 8.06, 19.11], [3.8, 9.4, 19.11], [3.81, 5.34, 21.06], [5.71, 6.7, 21.03], [5.68, 8.04, 22.97], [3.8, 9.38, 22.79], [3.66, 5.55, 24.86], [5.67, 6.72, 24.89], [5.55, 9.99, 47.7], [0.25, 8.93, 48.42], [1.39, 9.73, 46.16], [1.36, 1.65, 46.06], [5.21, 9.74, 43.93], [0.13, 8.83, 43.98], [1.4, 9.72, 41.83], [1.38, 1.65, 41.83], [5.2, 9.72, 39.71], [0.11, 8.81, 39.71], [1.4, 9.72, 37.58], [3.91, 8.81, 37.58], [5.2, 9.72, 35.46], [0.11, 8.81, 35.46], [1.4, 9.72, 33.33], [1.38, 1.65, 33.33], [5.16, 9.74, 31.19], [0.04, 8.79, 31.28], [1.28, 9.73, 29.16], [1.4, 1.62, 29.19], [4.77, 9.37, 26.94], [7.48, 9.14, 27.03], [0.48, 6.41, 47.7], [2.78, 5.35, 48.42], [3.92, 6.15, 46.16], [3.89, 8.81, 46.06], [0.15, 6.16, 43.93], [2.66, 5.25, 43.98], [3.93, 6.14, 41.83], [3.91, 8.81, 41.83], [0.13, 6.14, 39.71], [2.64, 5.23, 39.71], [3.93, 6.14, 37.58], [6.44, 5.23, 37.58], [0.13, 6.14, 35.46], [2.64, 5.23, 35.46], [3.93, 6.14, 33.33], [3.91, 8.81, 33.33], [0.14, 6.14, 31.2], [2.65, 5.21, 31.25], [4.0, 6.04, 29.16], [3.74, 8.68, 29.24], [0.56, 6.62, 27.05], [2.75, 5.04, 27.06], [3.01, 2.83, 47.7], [5.32, 1.77, 48.42], [6.45, 2.57, 46.16], [6.42, 5.23, 46.06], [2.68, 2.57, 43.93], [5.2, 1.67, 43.98], [6.46, 2.56, 41.83], [6.44, 5.23, 41.83], [2.67, 2.56, 39.71], [5.17, 1.65, 39.71], [6.46, 2.56, 37.58], [1.38, 1.65, 37.58], [2.67, 2.56, 35.46], [5.17, 1.65, 35.46], [6.46, 2.56, 33.33], [6.44, 5.23, 33.33], [2.72, 2.57, 31.26], [5.24, 1.69, 31.1], [6.61, 2.75, 29.02], [6.57, 5.39, 28.94], [2.74, 2.44, 27.12], [5.2, 1.45, 27.19]], "largest_force_eV_per_A": 0.031}, "notes_on_the_results": {"warnings": ["r²SCAN all but closes InAs's gap, so its edges are less sure."]}, "run_times": ["structure search with the learned potential PET-MAD and D3 (146 atoms): 188 s on 16 vCPUs (Intel Xeon).", "r²SCAN+rVV10 potentials and edges of a bulk crystal in our DFT code, 2 runs (2 atoms): 4 s each on 16 vCPUs (AMD EPYC).", "HSE06 band edges of a bulk crystal in our DFT code, 2 runs (2 atoms): 6 to 9 s each on 16 vCPUs (AMD EPYC, Intel Xeon).", "r²SCAN+rVV10 relaxation of a slab in our DFT code, 3 runs (66 to 146 atoms): 62 to 228 s each on 16 vCPUs (AMD EPYC).", "r²SCAN+rVV10 single point of a slab in our DFT code, 3 runs (66 to 146 atoms): 31 to 410 s each on 16 vCPUs (AMD EPYC, Intel Xeon)."]}